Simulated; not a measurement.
{"material": "P6₃mc AlN(10-10) on F-43m ZnTe(100)", "family": "junctions of semiconductors and insulators", "design": {"substrate": "ZnTe", "film": "AlN", "fit": 1}, "method": "One abrupt interface between two stoichiometric slabs in vacuum, at 0 K, with the film strained to the substrate. Indices are on the axes of each space group's standard setting. Each crystal was relaxed beforehand in r²SCAN+rVV10 in VASP. The learned potential PET-MAD ranked its faces and endings, and with D3 chose the arrangement, and but for magnetic metals and some other magnets set the film's thinning and inner displacements and each slab's far face, which DFT holds as they are. r²SCAN+rVV10 in our DFT code (PAW, 480 eV, dipole correction) relaxed up to 6 Å on each side of the interface, and the same atoms of each slab alone, for up to three pairs of endings. The values are those of the pair with the highest work of separation less the cost of its two cuts, which is the potential's less what the bare slabs gain in DFT. Band edges are those of the unstrained bulk crystals in HSE06, plus any spin–orbit shift from r²SCAN in VASP, lined up by the atoms' potentials in each slab's middle, and followed to the interface along any field there.", "check_against_measurements": {"summary": "The valence offsets were compared with published measurements on 103 pairs, whatever face was measured, and the conduction offsets on 40, many of them derived from measured gaps. They were 0.91 and 0.93 eV off (root mean square). Half of the valence offsets were within 0.38 eV, but 19 missed by over 1 eV, and the worst by 3.9 eV. Sorted afterwards, those with a face that is said to be made neutral by a partly filled plane, or with a warning of a field, did no better than predicting no change, and those with a gap of over 6 eV were about 1.2 eV off. The work and the dipole are unchecked. About a fifth of the library was added after this comparison: most of its magnets, ordered alloys and semimetals, every crystal of over 24 atoms, and those with Pr, Nd or a noble gas.", "properties": {"valence offset": {"bar": "missed, with a mean error in a change of 0.92 eV, against a bar of 0.35 and 1.76 for predicting no change", "least_change_taken_as_resolved": "0.95 eV"}, "conduction offset": {"bar": "missed, with a mean error in a change of 0.70 eV, against a bar of 0.35 and 1.42 for predicting no change", "least_change_taken_as_resolved": "0.95 eV"}}}, "known_limit": "Our DFT code often warns that a k-mesh, which is shifted off Γ, lacks the crystal's symmetry. For 107 bulk crystals with that warning, the HSE06 gaps were within 0.1 eV of VASP's. Its effect on the slabs is untested.", "warnings": ["Nothing tests how far the two crystals would react in time, or whether this interface could be grown. Other faces, endings or oxygen contents can give very different values."], "caution": "Some of these results are doubtful; see the notes after them.", "substrate": {"formula": "ZnTe", "space_group": "F-43m", "lattice_lengths_A": [6.085, 6.085, 6.085], "face": "(100)", "cells_in_the_ending": 2, "outer_planes_before_relaxing": "Zn, Te₂ at 1.5 Å", "on_the_relaxed_bare_face": "each element's outermost atom lies at a depth of 0.0 Å for Zn and 0.0 Å for Te", "hse06_gap_eV": 2.03, "r2scan_rvv10_gap_without_spin_orbit_coupling_eV": 1.83, "spin_orbit_coupling_included": true, "bare_ionisation_energy_eV": 5.19, "bare_electron_affinity_eV": 3.15}, "film": {"formula": "AlN", "space_group": "P6_3mc", "lattice_lengths_A": [3.102, 3.102, 4.972], "face": "(10-10)", "cells_in_the_ending": 1, "outer_planes_before_relaxing": "AlN, AlN at 0.9 Å, AlN at 2.7 Å", "on_the_relaxed_bare_face": "each element's outermost atom lies at a depth of 0.0 Å for N and 0.2 Å for Al", "note": "The lattice lengths are the unstrained crystal's, and the bare levels the strained film's.", "hse06_gap_eV": 5.64, "r2scan_rvv10_gap_without_spin_orbit_coupling_eV": 4.88, "spin_orbit_coupling_included": false, "bare_ionisation_energy_eV": 6.91, "bare_electron_affinity_eV": 1.27}, "fit": "7 cells of AlN(10-10) on 6 of ZnTe(100), with [1-21-3] along [001], in 111.1 Å² and 268 atoms; the film is strained by +3.9% and −1.0% in the plane and −0.7% along its normal", "values": {"valence_offset_eV": -2.04, "conduction_offset_eV": 1.57, "work_of_separation_J_per_m2": 0.86, "shortest_distance_across_A": 1.97, "interface_dipole_eV": -0.32, "alignment": "straddling (type I), with the lower conduction edge in ZnTe and the higher valence edge in ZnTe"}, "standard_errors": {}, "definitions": {"valence_offset_eV": "The film's valence edge less the substrate's.", "conduction_offset_eV": "The film's conduction edge less the substrate's.", "work_of_separation_J_per_m2": "The energy to part the interface into two relaxed slabs, with the film still strained.", "shortest_distance_across_A": "The shortest distance between an atom of the substrate and one of the film.", "interface_dipole_eV": "How far joining raises the film's levels against the substrate's, from where a common vacuum level puts them."}, "search": ["the learned potential PET-MAD, with D3's dispersion, relaxed 32 placings of 2 pairs of endings, and has a work of separation of 0.89 J/m² for this one", "ZnTe(100) is made neutral by a partly filled outer plane, and ends, before relaxing and in 2 cells of its face, in Zn, Te₂ at 1.5 Å", "AlN ends, before relaxing and in one cell of its face, in AlN, AlN at 0.9 Å, AlN at 2.7 Å"], "other_endings": ["in the same DFT with ZnTe ending in Te, Zn₂ at 1.5 Å, which ranks 0.74 J/m² behind: valence offset −1.22 eV, conduction offset +2.39 eV, dipole −0.49 eV and work of separation 0.35 J/m², with a bare ionisation energy of 6.17 eV for ZnTe and N–Te nearest across (its joined cell's furthest atom, of Zn, moved 1.02 Å)"], "bonding": "shortest distance across 1.97 Å (N–Zn, the film's atom first); contacts within 1.17 times their covalent radii and 0.7 Å of both atoms' shortest: N–Zn 2.7 per nm² at 1.97–2.00 Å, Al–Te 2.7 per nm² at 2.86–2.96 Å", "structure": {"cell_A": [[4.303, 4.303, 0.0], [-12.909, 12.909, 0.0], [0.0, 0.0, 48.0]], "symbols": "Zn Te Te Zn Zn Te Te Zn Zn Te Te Zn Zn Te Te Zn Zn Te Te Zn Zn Te Te Zn Zn Te Te Zn Zn Te Te Zn Zn Te Te Zn Zn Te Te Zn Zn Te Te Zn Zn Te Te Zn Zn Te Te Zn Zn Te Te Zn Zn Te Te Zn Zn Te Te Zn Zn Te Te Zn Zn Te Te Zn Al N Al N Al N Al N Al N Al N Al N Al N Al N Al N Al N Al N Al N Al N Al N Al N Al N Al N Al N Al N Al N Al N Al N Al N Al N Al N Al N Al N Al N Al N Al N Al N Al N Al N Al N Al N Al N Al N Al N Al N Al N Al N Al N Al N Al N Al N Al N Al N Al N Al N Al N Al N Al N Al N Al N Al N Al N Al N Al N Al N Al N Al N Al N Al N Al N Al N Al N Al N Al N Al N Al N Al N Al N Al N Al N Al N Al N Al N Al N Al N Al N Al N Al N Al N Al N Al N Al N Al N Al N Al N Al N Al N Al N Al N Al N Al N Al N Al N", "substrate_atoms": 72, "positions_from_the_learned_potential_A": [[-4.31, 4.31, 6.6], [0.0, 6.18, 6.65], [0.0, 2.44, 6.65], [-2.15, 6.45, 8.24], [-2.15, 2.15, 8.24], [-2.16, 4.3, 9.78], [2.17, 4.3, 9.78], [-4.3, 4.3, 11.3], [-0.0, 4.3, 11.3], [-0.0, 6.45, 12.83], [-0.0, 2.15, 12.83], [-2.15, 6.45, 14.35], [-2.15, 2.15, 14.35], [-2.15, 4.3, 15.87], [2.15, 4.3, 15.87], [-4.3, 4.3, 17.39], [-0.0, 4.3, 17.39], [0.11, 6.46, 18.81], [0.04, 2.18, 18.93], [-2.07, 6.49, 20.21], [-2.16, 2.31, 20.41], [-2.05, 4.49, 21.91], [2.4, 4.54, 22.0], [0.11, 3.4, 22.84], [-8.61, 8.61, 6.6], [-4.3, 10.48, 6.65], [-4.3, 6.74, 6.65], [-6.45, 10.76, 8.24], [-6.45, 6.46, 8.24], [-6.47, 8.61, 9.78], [-2.14, 8.61, 9.78], [-8.61, 8.61, 11.3], [-4.3, 8.61, 11.3], [-4.3, 10.76, 12.83], [-4.3, 6.45, 12.83], [-6.45, 10.76, 14.35], [-6.45, 6.45, 14.35], [-6.45, 8.61, 15.87], [-2.15, 8.61, 15.87], [-8.61, 8.61, 17.39], [-4.3, 8.61, 17.39], [-4.45, 10.74, 18.93], [-4.29, 6.45, 18.82], [-6.6, 10.59, 20.61], [-2.19, 10.67, 20.27], [-6.62, 8.28, 22.04], [-1.86, 8.55, 21.7], [-4.15, 8.71, 22.76], [-0.0, 0.01, 6.6], [-8.6, 14.78, 6.65], [-8.6, 11.05, 6.65], [-10.75, 15.06, 8.24], [-10.76, 10.76, 8.24], [-10.77, 12.91, 9.78], [-6.44, 12.91, 9.78], [0.0, 0.0, 11.3], [-8.61, 12.91, 11.3], [-8.61, 15.06, 12.83], [-8.61, 10.76, 12.83], [2.15, 2.15, 14.35], [-10.76, 10.76, 14.35], [-10.76, 12.91, 15.87], [-6.45, 12.91, 15.87], [0.0, 0.0, 17.39], [-8.61, 12.91, 17.39], [-8.59, 15.07, 19.01], [-8.65, 10.75, 18.95], [2.15, 2.26, 20.51], [-10.7, 10.76, 20.56], [-10.87, 12.98, 22.13], [-6.48, 12.82, 22.09], [-8.6, 14.15, 22.95], [-10.52, 14.89, 41.21], [-10.97, 13.19, 41.4], [-12.64, 12.89, 40.67], [-8.83, 15.33, 40.62], [0.87, 2.39, 38.76], [0.4, 0.55, 38.79], [3.03, 4.57, 37.93], [2.55, 2.7, 37.93], [-10.5, 15.0, 36.14], [-10.97, 13.15, 36.14], [-12.65, 12.85, 35.26], [-8.82, 15.3, 35.26], [0.88, 2.4, 33.47], [0.4, 0.54, 33.47], [3.03, 4.55, 32.59], [2.55, 2.7, 32.59], [-10.5, 15.0, 30.81], [-10.97, 13.15, 30.8], [-12.65, 12.85, 29.92], [-8.82, 15.3, 29.93], [0.89, 2.39, 28.16], [0.39, 0.55, 28.14], [3.04, 4.52, 27.28], [2.55, 2.68, 27.22], [-10.52, 15.0, 25.4], [-11.01, 13.17, 25.49], [-12.62, 12.76, 24.61], [-8.81, 15.27, 24.54], [-7.45, 14.27, 41.21], [-7.9, 12.57, 41.4], [-9.56, 12.28, 40.67], [-10.06, 10.41, 40.62], [-8.96, 14.68, 38.76], [-9.44, 12.84, 38.79], [-11.11, 12.56, 37.93], [-7.29, 15.0, 37.93], [-7.42, 14.39, 36.14], [-7.9, 12.53, 36.14], [-9.57, 12.24, 35.26], [-10.05, 10.38, 35.26], [-8.96, 14.7, 33.47], [-9.44, 12.84, 33.47], [-11.11, 12.55, 32.59], [-7.29, 14.99, 32.59], [-7.42, 14.39, 30.81], [-7.9, 12.53, 30.8], [-9.57, 12.24, 29.92], [-10.05, 10.38, 29.93], [-8.97, 14.69, 28.15], [-9.44, 12.84, 28.13], [-11.12, 12.54, 27.3], [-7.31, 15.01, 27.29], [-7.39, 14.42, 25.51], [-7.94, 12.6, 25.45], [-9.64, 12.13, 24.8], [-10.07, 10.42, 24.73], [-8.68, 9.35, 41.21], [-4.82, 11.96, 41.4], [-6.49, 11.66, 40.67], [-6.98, 9.8, 40.62], [-5.89, 14.07, 38.76], [-6.36, 12.23, 38.79], [-8.03, 11.95, 37.93], [-8.52, 10.08, 37.93], [-8.65, 9.47, 36.14], [-4.83, 11.92, 36.14], [-6.5, 11.62, 35.26], [-6.98, 9.76, 35.26], [-5.88, 14.08, 33.47], [-6.36, 12.22, 33.47], [-8.04, 11.93, 32.59], [-8.52, 10.07, 32.59], [-8.65, 9.47, 30.81], [-4.83, 11.92, 30.8], [-6.5, 11.62, 29.92], [-6.98, 9.76, 29.93], [-5.88, 14.1, 28.14], [-6.37, 12.24, 28.12], [-8.04, 11.91, 27.28], [-8.52, 10.08, 27.29], [-8.62, 9.55, 25.42], [-4.8, 11.99, 25.43], [-6.51, 11.65, 24.67], [-6.95, 9.91, 24.74], [-2.53, 8.12, 41.21], [-2.98, 6.42, 41.4], [-4.64, 6.13, 40.67], [-0.84, 8.57, 40.62], [-4.04, 8.54, 38.76], [-4.52, 6.69, 38.79], [-6.19, 6.41, 37.93], [-2.37, 8.85, 37.93], [-2.5, 8.24, 36.14], [-2.98, 6.38, 36.14], [-4.66, 6.09, 35.26], [-0.83, 8.54, 35.26], [-4.04, 8.55, 33.47], [-4.52, 6.69, 33.47], [-6.19, 6.4, 32.59], [-2.37, 8.84, 32.59], [-2.5, 8.24, 30.81], [-2.98, 6.38, 30.8], [-4.66, 6.09, 29.92], [-0.83, 8.54, 29.93], [-4.04, 8.56, 28.14], [-4.52, 6.69, 28.12], [-6.2, 6.4, 27.29], [-2.39, 8.85, 27.27], [-2.49, 8.27, 25.44], [-2.98, 6.41, 25.41], [-4.69, 5.96, 24.87], [-0.82, 8.56, 24.76], [-5.61, 8.74, 41.21], [-6.05, 7.04, 41.4], [-3.42, 11.05, 40.67], [-3.91, 9.19, 40.62], [-7.12, 9.15, 38.76], [-3.29, 11.61, 38.79], [-4.96, 11.33, 37.93], [-5.44, 9.47, 37.93], [-5.58, 8.86, 36.14], [-6.06, 7.0, 36.14], [-3.43, 11.01, 35.26], [-3.91, 9.15, 35.26], [-7.11, 9.16, 33.47], [-3.29, 11.61, 33.47], [-4.96, 11.32, 32.59], [-5.44, 9.46, 32.59], [-5.58, 8.86, 30.81], [-6.06, 7.0, 30.8], [-3.43, 11.01, 29.92], [-3.91, 9.15, 29.93], [-7.11, 9.19, 28.14], [-3.29, 11.63, 28.13], [-4.96, 11.34, 27.26], [-5.42, 9.48, 27.28], [-5.58, 8.97, 25.46], [-6.02, 7.08, 25.46], [-3.39, 11.06, 24.69], [-3.89, 9.27, 24.63], [0.54, 7.51, 41.21], [0.1, 5.81, 41.4], [-1.57, 5.51, 40.67], [-2.07, 3.65, 40.62], [-0.97, 7.92, 38.76], [-1.45, 6.08, 38.79], [-3.11, 5.8, 37.93], [-3.6, 3.93, 37.93], [0.57, 7.63, 36.14], [0.09, 5.77, 36.14], [-1.58, 5.48, 35.26], [-2.06, 3.62, 35.26], [-0.97, 7.93, 33.47], [-1.45, 6.08, 33.47], [-3.12, 5.78, 32.59], [-3.6, 3.92, 32.59], [0.57, 7.63, 30.81], [0.09, 5.77, 30.8], [-1.58, 5.48, 29.92], [-2.06, 3.62, 29.93], [-0.98, 7.94, 28.14], [-1.45, 6.07, 28.11], [-3.12, 5.75, 27.28], [-3.61, 3.91, 27.3], [0.55, 7.6, 25.46], [0.08, 5.73, 25.4], [-1.64, 5.29, 24.73], [-2.06, 3.54, 24.82], [-0.69, 2.59, 41.21], [3.17, 5.19, 41.4], [1.5, 4.9, 40.67], [1.01, 3.04, 40.62], [-2.2, 3.01, 38.76], [1.63, 5.47, 38.79], [-0.04, 5.18, 37.93], [-0.53, 3.32, 37.93], [-0.66, 2.71, 36.14], [3.16, 5.16, 36.14], [1.49, 4.86, 35.26], [1.01, 3.0, 35.26], [-2.2, 3.02, 33.47], [1.63, 5.46, 33.47], [-0.05, 5.17, 32.59], [-0.52, 3.31, 32.59], [-0.66, 2.71, 30.81], [3.16, 5.16, 30.8], [1.49, 4.86, 29.92], [1.01, 3.0, 29.93], [-2.2, 3.01, 28.15], [1.63, 5.45, 28.11], [-0.04, 5.14, 27.27], [-0.5, 3.29, 27.31], [-0.67, 2.66, 25.54], [3.21, 5.09, 25.45], [1.53, 4.8, 24.7], [0.94, 3.01, 24.61]], "relaxed_positions_A": [[-4.31, 4.31, 6.6], [0.0, 6.18, 6.65], [0.0, 2.44, 6.65], [-2.15, 6.45, 8.24], [-2.15, 2.15, 8.24], [-2.16, 4.3, 9.78], [2.17, 4.3, 9.78], [-4.3, 4.3, 11.3], [0.0, 4.3, 11.3], [0.0, 6.45, 12.83], [0.0, 2.15, 12.83], [-2.15, 6.45, 14.35], [-2.15, 2.15, 14.35], [-2.15, 4.3, 15.87], [2.15, 4.3, 15.87], [-4.3, 4.3, 17.39], [0.0, 4.3, 17.39], [0.12, 6.46, 18.81], [0.04, 2.18, 18.94], [-2.07, 6.51, 20.18], [-2.16, 2.33, 20.43], [-2.01, 4.54, 21.9], [2.42, 4.56, 22.0], [0.14, 3.4, 22.84], [-8.61, 8.61, 6.6], [-4.3, 10.48, 6.65], [-4.3, 6.74, 6.65], [-6.45, 10.76, 8.24], [-6.45, 6.46, 8.24], [-6.47, 8.61, 9.78], [-2.14, 8.61, 9.78], [-8.61, 8.61, 11.3], [-4.3, 8.61, 11.3], [-4.3, 10.76, 12.83], [-4.3, 6.45, 12.83], [-6.45, 10.76, 14.35], [-6.45, 6.45, 14.35], [-6.45, 8.61, 15.87], [-2.15, 8.61, 15.87], [-8.61, 8.61, 17.39], [-4.3, 8.61, 17.39], [-4.46, 10.74, 18.92], [-4.29, 6.45, 18.81], [-6.6, 10.6, 20.6], [-2.2, 10.69, 20.24], [-6.6, 8.28, 22.02], [-1.88, 8.57, 21.67], [-4.15, 8.7, 22.77], [-0.0, 0.01, 6.6], [-8.6, 14.78, 6.65], [-8.6, 11.05, 6.65], [-10.75, 15.06, 8.24], [-10.76, 10.76, 8.24], [-10.77, 12.91, 9.78], [-6.44, 12.91, 9.78], [0.0, 0.0, 11.3], [-8.61, 12.91, 11.3], [-8.61, 15.06, 12.83], [-8.61, 10.76, 12.83], [2.15, 2.15, 14.35], [-10.76, 10.76, 14.35], [-10.76, 12.91, 15.87], [-6.45, 12.91, 15.87], [0.0, 0.0, 17.39], [-8.61, 12.91, 17.39], [-8.58, 15.07, 19.01], [-8.65, 10.75, 18.94], [2.16, 2.27, 20.5], [-10.69, 10.77, 20.56], [-10.86, 12.99, 22.15], [-6.48, 12.82, 22.1], [-8.58, 14.15, 22.96], [-10.53, 14.87, 41.25], [-10.98, 13.17, 41.43], [-12.65, 12.88, 40.7], [-8.84, 15.32, 40.65], [0.86, 2.38, 38.8], [0.39, 0.54, 38.83], [3.02, 4.56, 37.97], [2.54, 2.69, 37.97], [-10.5, 14.99, 36.17], [-10.98, 13.13, 36.17], [-12.66, 12.84, 35.29], [-8.83, 15.29, 35.29], [0.87, 2.39, 33.51], [0.39, 0.53, 33.5], [3.02, 4.54, 32.62], [2.54, 2.68, 32.63], [-10.5, 14.99, 30.84], [-10.98, 13.13, 30.83], [-12.66, 12.84, 29.95], [-8.83, 15.29, 29.96], [0.89, 2.39, 28.18], [0.38, 0.54, 28.18], [3.03, 4.51, 27.3], [2.54, 2.67, 27.25], [-10.52, 15.0, 25.42], [-11.02, 13.17, 25.52], [-12.63, 12.76, 24.64], [-8.82, 15.27, 24.56], [-7.46, 14.26, 41.25], [-7.91, 12.56, 41.43], [-9.57, 12.26, 40.7], [-10.07, 10.4, 40.65], [-8.97, 14.67, 38.8], [-9.45, 12.83, 38.83], [-11.11, 12.55, 37.97], [-7.3, 14.99, 37.97], [-7.43, 14.38, 36.17], [-7.91, 12.52, 36.17], [-9.58, 12.23, 35.29], [-10.06, 10.37, 35.29], [-8.97, 14.69, 33.51], [-9.45, 12.83, 33.5], [-11.12, 12.53, 32.62], [-7.3, 14.98, 32.63], [-7.43, 14.38, 30.84], [-7.91, 12.52, 30.83], [-9.58, 12.23, 29.95], [-10.06, 10.37, 29.96], [-8.98, 14.68, 28.17], [-9.46, 12.83, 28.16], [-11.13, 12.53, 27.32], [-7.32, 15.0, 27.32], [-7.4, 14.41, 25.52], [-7.95, 12.59, 25.48], [-9.64, 12.13, 24.81], [-10.08, 10.42, 24.77], [-8.69, 9.34, 41.25], [-4.83, 11.94, 41.43], [-6.5, 11.65, 40.7], [-6.99, 9.79, 40.65], [-5.9, 14.06, 38.8], [-6.37, 12.22, 38.83], [-8.04, 11.93, 37.97], [-8.53, 10.07, 37.97], [-8.66, 9.46, 36.17], [-4.84, 11.91, 36.17], [-6.51, 11.61, 35.29], [-6.99, 9.75, 35.29], [-5.89, 14.07, 33.51], [-6.37, 12.21, 33.5], [-8.05, 11.92, 32.62], [-8.53, 10.06, 32.63], [-8.66, 9.46, 30.84], [-4.84, 11.91, 30.83], [-6.51, 11.61, 29.95], [-6.99, 9.75, 29.96], [-5.89, 14.08, 28.17], [-6.38, 12.23, 28.15], [-8.05, 11.91, 27.3], [-8.53, 10.07, 27.32], [-8.63, 9.54, 25.45], [-4.81, 11.98, 25.46], [-6.52, 11.64, 24.7], [-6.96, 9.91, 24.77], [-2.54, 8.11, 41.25], [-2.99, 6.41, 41.43], [-4.65, 6.12, 40.7], [-0.85, 8.56, 40.65], [-4.05, 8.53, 38.8], [-4.53, 6.68, 38.83], [-6.2, 6.4, 37.97], [-2.38, 8.84, 37.97], [-2.51, 8.23, 36.17], [-2.99, 6.37, 36.17], [-4.66, 6.08, 35.29], [-0.84, 8.52, 35.29], [-4.05, 8.54, 33.51], [-4.53, 6.68, 33.5], [-6.2, 6.39, 32.62], [-2.38, 8.83, 32.63], [-2.51, 8.23, 30.84], [-2.99, 6.37, 30.83], [-4.66, 6.08, 29.95], [-0.84, 8.52, 29.96], [-4.05, 8.55, 28.17], [-4.53, 6.68, 28.15], [-6.21, 6.39, 27.31], [-2.4, 8.84, 27.3], [-2.49, 8.26, 25.46], [-2.98, 6.4, 25.44], [-4.69, 5.96, 24.88], [-0.83, 8.56, 24.79], [-5.62, 8.73, 41.25], [-6.06, 7.03, 41.43], [-3.42, 11.03, 40.7], [-3.92, 9.17, 40.65], [-7.13, 9.14, 38.8], [-3.3, 11.6, 38.83], [-4.97, 11.32, 37.97], [-5.45, 9.46, 37.97], [-5.59, 8.85, 36.17], [-6.07, 6.99, 36.17], [-3.44, 11.0, 35.29], [-3.92, 9.14, 35.29], [-7.12, 9.15, 33.51], [-3.3, 11.6, 33.5], [-4.97, 11.3, 32.62], [-5.45, 9.45, 32.63], [-5.59, 8.85, 30.84], [-6.07, 6.99, 30.83], [-3.44, 11.0, 29.95], [-3.92, 9.14, 29.96], [-7.12, 9.18, 28.16], [-3.3, 11.62, 28.16], [-4.97, 11.32, 27.28], [-5.43, 9.47, 27.31], [-5.59, 8.96, 25.48], [-6.04, 7.07, 25.49], [-3.41, 11.04, 24.72], [-3.9, 9.26, 24.65], [0.53, 7.5, 41.25], [0.09, 5.8, 41.43], [-1.58, 5.5, 40.7], [-2.07, 3.64, 40.65], [-0.98, 7.91, 38.8], [-1.46, 6.07, 38.83], [-3.12, 5.79, 37.97], [-3.61, 3.92, 37.97], [0.56, 7.62, 36.17], [0.08, 5.76, 36.17], [-1.59, 5.46, 35.29], [-2.07, 3.61, 35.29], [-0.98, 7.92, 33.51], [-1.46, 6.07, 33.5], [-3.13, 5.77, 32.62], [-3.61, 3.91, 32.63], [0.56, 7.62, 30.84], [0.08, 5.76, 30.83], [-1.59, 5.46, 29.95], [-2.07, 3.61, 29.96], [-0.98, 7.93, 28.16], [-1.45, 6.06, 28.15], [-3.13, 5.74, 27.3], [-3.61, 3.9, 27.33], [0.55, 7.59, 25.48], [0.07, 5.72, 25.43], [-1.65, 5.28, 24.74], [-2.07, 3.53, 24.84], [-0.7, 2.58, 41.25], [3.16, 5.18, 41.43], [1.49, 4.89, 40.7], [1.0, 3.03, 40.65], [-2.21, 2.99, 38.8], [1.62, 5.45, 38.83], [-0.05, 5.17, 37.97], [-0.53, 3.31, 37.97], [-0.67, 2.7, 36.17], [3.15, 5.14, 36.17], [1.48, 4.85, 35.29], [1.0, 2.99, 35.29], [-2.21, 3.01, 33.51], [1.62, 5.45, 33.5], [-0.05, 5.16, 32.62], [-0.53, 3.3, 32.63], [-0.67, 2.7, 30.84], [3.15, 5.14, 30.83], [1.48, 4.85, 29.95], [1.0, 2.99, 29.96], [-2.2, 3.0, 28.17], [1.62, 5.44, 28.14], [-0.05, 5.13, 27.28], [-0.51, 3.28, 27.34], [-0.68, 2.66, 25.56], [3.2, 5.08, 25.48], [1.52, 4.8, 24.71], [0.94, 3.01, 24.63]], "largest_force_eV_per_A": 0.043}, "notes_on_the_results": {"warnings": ["ZnTe's bare levels, and so the dipole, are those of its partly filled plane, and may be far from a real surface's. So may the line-up, where the crystals hardly bond.", "The joined cell has rearranged, moving an atom of Zn in ZnTe by 1.3 Å, and another search could end elsewhere.", "Alone, the slab of ZnTe has rearranged, moving an atom of Zn by 1.4 Å. Its bare levels are that slab's, and the work is measured against it."]}, "run_times": ["structure search with the learned potential PET-MAD and D3 (268 atoms): 760 s on 16 vCPUs (AMD EPYC).", "r²SCAN+rVV10 potentials and edges of a bulk crystal in our DFT code, 2 runs (2 to 4 atoms): 4 s each on 16 vCPUs (AMD EPYC).", "HSE06 band edges of a bulk crystal in our DFT code, 2 runs (2 to 4 atoms): 8 to 26 s each on 16 vCPUs (Intel Xeon).", "r²SCAN+rVV10 relaxation of a slab in our DFT code, 5 runs (72 to 268 atoms): 75 to 1,271 s each on 16 vCPUs (AMD EPYC, Intel Xeon).", "r²SCAN+rVV10 single point of a slab in our DFT code, 5 runs (72 to 268 atoms): 62 to 843 s each on 16 vCPUs (AMD EPYC, Intel Xeon)."]}